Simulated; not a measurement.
{"subject": "Diffusion of the Mo interstitial along the coincidence interface of tetragonal MoSi2(110) with N-terminated TiN(111)", "series": ["Interstitials diffusing along the coincidence interface of tetragonal MoSi2(110) with N-terminated TiN(111), in which the moving element changes", "Diffusion of the Mo interstitial along interfaces of MoSi2 (C11b), in which the liner or cap changes"], "method": "Plane-wave PAW r²SCAN, at a cutoff of 510 eV, with no spin–orbit coupling, zero-point energy, tunnelling or entropy. The periodic cell has 141 sites and one defect, 9.0 Å from its images. Its size is fixed, as are the atoms at its second interface, 14.2 Å away through the MoSi2 and 9.4 Å on the other side. The perfect crystal's cell has 81 sites, and meshes that are about as dense. The perfect crystal's lowest form was also relaxed in r²SCAN in a cell of 432 sites. That changes its lowest energy by -0.38 eV in r²SCAN, -0.35 eV in PBEsol and -0.33 eV in RPBE, and the segregation energies count from there. The perfect crystal's barriers are still the smaller cell's. A learned potential proposed the defect's forms and the hops between them, some of several atoms at once, from 4.5 Å into the MoSi2, where heights are negative, to 1.0 Å beyond the interface. An optimiser of ours then relaxed on r²SCAN's forces the forms that might be lowest, and the forms and saddles of the lowest routes, aiming at 0.03 eV/Å, on 6 k-points and with a Gaussian smearing of 0.25 eV. Those runs had no spin. For some lesser hop it found only a path that stays under the route's top, and no saddle. Hops in which atoms pass from site to site in a ring round the cell, or that take an antisite about half its width from the rest of the defect, were left out. Each relaxed hop was traced from end to end, in steps that move no atom by more than about 1 Å, so a short one may have no points but its ends and its top. No frequencies were calculated. Each energy is a single point on 35 k-points, with a search for lower electronic states, extrapolated from a smearing of 0.15 eV. There the program solves a few k-points and interpolates to the rest, and the search's trials take a coarser mesh. The other methods are such single points on r²SCAN's deciding structures, on 35 k-points, scaled to their own volume of MoSi2: PBEsol (480 eV, lengths × 0.9978) and RPBE (480 eV, lengths × 1.0101). Lengths, charges and moments are r²SCAN's. A route is a chain of hops that carries the defect on without end, at least partly along the named direction, and its migration barrier is its highest point over that defect's lowest form. Forms with Mo on the other element's site, beside an extra atom of that, were sought too, and a barrier counts from one if it's lowest. Hops to them weren't sought systematically, though any that turned up count, and that atom wasn't followed away. The clean interface has the crystal's composition, and a strongly bound defect may mean that a real one doesn't. Each migration barrier counts from the lowest state in its own cell, so where the interface binds the mover it can have a higher one than the crystal and still carry more.", "known_errors": "In random cases without a gap, a second search, twice as hard and on another potential, changed the easiest direction's value by 0.03 eV on average (2% of the mean value), and by over 0.1 eV in 4 of 32, and the other direction's by 0.02 eV on average (1% of the mean value), and by over 0.1 eV in 3 of 32. In tests, mostly of metals' grain boundaries, a new search in a cell of about twice the area changed the easiest direction's value by 0.15 eV on average (8% of the mean value), and by over 0.1 eV in 7 of 12, and the other direction's by 0.13 eV on average (6% of the mean value), and by over 0.1 eV in 3 of 11. One ordered boundary or interface at 0 K isn't a real one, which is more disordered and has many routes. In MoSi2 and WSi2 a defect's energy can converge slowly with the cell's size. So a weak binding's sign may differ at a lower coverage. ", "lab_check": "This sort missed its lab check, of activation energies along wires' interfaces. Differences between liners or caps were off by 0.39 eV, or 128% of their measured size. Real liners and caps are often amorphous, and ours are crystals.", "clean_interface": {"method": "r²SCAN", "surface_cells_of_wire_and_partner": [4, 9], "angle_between_their_shortest_lattice_vectors_deg": 0.1, "wire_strain_percent": 0, "partner_principal_strains_percent": [0.9, 0.6], "wire_thickness_A": 14.2, "partner_thickness_A": 9.4, "wire_atoms_in_a_full_layer": 12, "wire_atoms_added_at_the_interface": 6, "wires_outer_layers": [{"atoms": 6, "spacing_from_the_partners_first_layer_A": 0.97}, {"atoms": 12, "spacing_from_the_partners_first_layer_A": 3.25}], "pairs_across_the_interface": {"Mo-N": {"shortest_A": 2.11, "within_2.7_A": {"pairs_per_nm2": 8.5, "mean_A": 2.15}}, "Mo-Ti": {"shortest_A": 2.66, "within_3.77_A": {"pairs_per_nm2": 8.5, "mean_A": 2.81}}, "Si-N": {"shortest_A": 1.81, "within_2.18_A": {"pairs_per_nm2": 16.9, "mean_A": 1.86}}, "Si-Ti": {"shortest_A": 2.41, "within_3.25_A": {"pairs_per_nm2": 14.1, "mean_A": 2.8}}}, "work_of_separation_J_m2": 3.15, "parted_face": "The faces keep the interface's own arrangement or number of atoms, so they aren't both perfect.", "work_of_adhesion_against_a_perfect_face_J_m2": 2.27, "work_of_parting_one_layer_within_the_wire_J_m2": 4.23, "found_by": "learned potentials' searches over translations and the number of the wire's formula units, with the lowest forms relaxed in r²SCAN. The orientation and termination were chosen, and the interface was kept sharp."}, "in_the_perfect_crystal": [{"defect": "the Mo interstitial", "searched": {"PET-MAD": {"starts": 139, "forms": 4, "paths": 964}, "r²SCAN": {"forms": 5, "paths": 7, "further_tops_looked_at": 7}}, "forms": [{"form": "A", "atoms_between_sites": ["Mo", "Si"], "Mo_atom_farthest_off_a_site": {"neighbours_A": {"Si": [2.34, 2.35, 2.35, 2.38, 2.76], "Mo": [2.48, 2.48, 2.82]}, "next_atom_beyond_those_A": 3.3, "Voronoi_volume_A3": 13.0, "from_the_nearest_Mo_site_A": 2.22}, "host_atoms_well_off_their_sites": 2, "over_the_lowest_form_eV": {"r²SCAN": 0.0}}, {"form": "B", "antisites": ["Mo on Si"], "atoms_between_sites": ["Si", "Si"], "Mo_atom_farthest_off_a_site": {"neighbours_A": {"Si": [2.49, 2.56, 2.76, 2.76, 2.89, 2.89, 2.97], "Mo": [2.59, 2.59, 2.77, 2.77, 2.97]}, "next_atom_beyond_those_A": 3.24, "Voronoi_volume_A3": 14.7, "from_the_nearest_Mo_site_A": 2.32}, "host_atoms_well_off_their_sites": 2, "over_the_lowest_form_eV": {"r²SCAN": 0.96}}, {"form": "C", "antisites": ["Mo on Si"], "atoms_between_sites": ["Si"], "Mo_atom_farthest_off_a_site": {"neighbours_A": {"Mo": [2.57, 2.75, 2.75, 2.76, 2.76], "Si": [2.57, 2.58, 2.62, 2.63, 2.63, 2.63, 2.7, 3.21, 3.22]}, "next_atom_beyond_those_A": 4.05, "Voronoi_volume_A3": 13.3, "from_the_nearest_Mo_site_A": 2.49, "moment_muB": 0.65}, "host_atoms_well_off_their_sites": 2, "over_the_lowest_form_eV": {"r²SCAN": 0.97}}, {"form": "D", "atoms_between_sites": ["Mo", "Si", "Si"], "Mo_atom_farthest_off_a_site": {"neighbours_A": {"Si": [2.11, 2.11, 2.63, 2.63, 2.63, 2.63], "Mo": [2.49, 2.49]}, "next_atom_beyond_those_A": 3.17, "Voronoi_volume_A3": 12.2, "from_the_nearest_Mo_site_A": 2.26, "Bader_charge_e": -0.87}, "host_atoms_well_off_their_sites": 1, "over_the_lowest_form_eV": {"r²SCAN": 1.38}}], "main_hops": [{"hop": 1, "between_forms": ["A", "A"], "atoms_that_move_A": [["Si", 1.44], ["Si", 1.44], ["Mo", 1.35]], "Si_at_the_top": {"neighbours_A": {"Mo": [2.27, 2.42, 2.42, 2.51], "Si": [2.35, 2.35, 2.54, 2.74]}, "next_atom_beyond_those_A": 3.19, "Voronoi_volume_A3": 12.5, "Bader_charge_e": 0.15}, "top_over_its_two_ends_eV": {"r²SCAN": [0.81, 0.81]}, "top_over_the_lowest_form_eV": {"r²SCAN": 0.81}}, {"hop": 2, "between_forms": ["A", "A"], "atoms_that_move_A": [["Si", 1.93], ["Mo", 1.31]], "Si_at_the_top": {"neighbours_A": {"Mo": [2.12, 2.17], "Si": [2.25]}, "next_atom_beyond_those_A": 2.55, "Voronoi_volume_A3": 11.7, "Bader_charge_e": 0.57}, "top_over_its_two_ends_eV": {"r²SCAN": [1.39, 1.39]}, "top_over_the_lowest_form_eV": {"r²SCAN": 1.39}}], "lowest_route_in_any_direction": {"hops_in_a_repeat": 3, "repeat_A": 3.2, "highest_hop": 2, "migration_barrier_eV": {"r²SCAN": 1.39, "PBEsol": 1.23, "RPBE": 1.26}}}], "at_the_interface": [{"defect": "the Mo interstitial", "searched": {"PET-MAD": {"starts": 317, "forms": 53, "paths": 933}, "r²SCAN": {"forms": 21, "paths": 14, "further_tops_looked_at": 19}}, "forms": [{"form": "A", "atoms_between_sites": ["Mo"], "Mo_atom_farthest_off_a_site": {"height_A": 0.19, "neighbours_A": {"N": [2.12, 2.12, 2.26], "Si": [2.44]}, "next_atom_beyond_those_A": 2.67, "Voronoi_volume_A3": 13.1, "from_the_nearest_Mo_site_A": 2.78, "Bader_charge_e": 0.81}, "host_atoms_well_off_their_sites": 1, "over_the_lowest_form_eV": {"r²SCAN": 0.0}}, {"form": "B", "atoms_between_sites": ["Mo"], "Mo_atom_farthest_off_a_site": {"height_A": 0.17, "neighbours_A": {"N": [2.12, 2.13, 2.28], "Si": [2.45, 2.65]}, "next_atom_beyond_those_A": 2.7, "Voronoi_volume_A3": 13.0, "from_the_nearest_Mo_site_A": 2.73, "Bader_charge_e": 0.8}, "host_atoms_well_off_their_sites": 1, "over_the_lowest_form_eV": {"r²SCAN": 0.09}}, {"form": "C", "atoms_between_sites": ["Mo", "Si"], "Mo_atom_farthest_off_a_site": {"height_A": 0.1, "neighbours_A": {"N": [1.98, 2.2, 2.25]}, "next_atom_beyond_those_A": 2.51, "Voronoi_volume_A3": 12.9, "from_the_nearest_Mo_site_A": 2.8, "Bader_charge_e": 0.99}, "host_atoms_well_off_their_sites": 1, "over_the_lowest_form_eV": {"r²SCAN": 0.1}}, {"form": "D", "atoms_between_sites": ["Mo", "Mo", "Si"], "Mo_atom_farthest_off_a_site": {"height_A": 0.12, "neighbours_A": {"N": [2.0, 2.21, 2.22]}, "next_atom_beyond_those_A": 2.5, "Voronoi_volume_A3": 12.9, "from_the_nearest_Mo_site_A": 2.81, "Bader_charge_e": 0.95}, "host_atoms_well_off_their_sites": 3, "over_the_lowest_form_eV": {"r²SCAN": 0.12}}, {"form": "E", "atoms_between_sites": ["Mo", "Mo", "Si"], "Mo_atom_farthest_off_a_site": {"height_A": 0.11, "neighbours_A": {"N": [2.02, 2.14, 2.25]}, "next_atom_beyond_those_A": 2.5, "Voronoi_volume_A3": 13.0, "from_the_nearest_Mo_site_A": 2.76, "Bader_charge_e": 0.95}, "host_atoms_well_off_their_sites": 3, "over_the_lowest_form_eV": {"r²SCAN": 0.31}}, {"form": "F", "atoms_between_sites": ["Mo", "Mo", "Si"], "Mo_atom_farthest_off_a_site": {"height_A": 0.05, "neighbours_A": {"N": [1.99, 2.23, 2.24]}, "next_atom_beyond_those_A": 2.5, "Voronoi_volume_A3": 13.1, "from_the_nearest_Mo_site_A": 2.75, "Bader_charge_e": 1.0}, "host_atoms_well_off_their_sites": 3, "over_the_lowest_form_eV": {"r²SCAN": 0.32}}, {"form": "G", "atoms_between_sites": ["Mo", "Mo", "Si"], "Mo_atom_farthest_off_a_site": {"height_A": 0.1, "neighbours_A": {"N": [1.98, 2.17, 2.3], "Si": [2.49, 2.54]}, "next_atom_beyond_those_A": 2.75, "Voronoi_volume_A3": 12.9, "from_the_nearest_Mo_site_A": 2.71, "Bader_charge_e": 0.97}, "host_atoms_well_off_their_sites": 2, "over_the_lowest_form_eV": {"r²SCAN": 0.34}}, {"form": "H", "atoms_between_sites": ["Mo", "Si"], "Mo_atom_farthest_off_a_site": {"height_A": 0.17, "neighbours_A": {"N": [1.97, 2.02]}, "next_atom_beyond_those_A": 2.28, "Voronoi_volume_A3": 13.1, "from_the_nearest_Mo_site_A": 2.74, "Bader_charge_e": 1.19}, "host_atoms_well_off_their_sites": 2, "over_the_lowest_form_eV": {"r²SCAN": 0.36}}, {"form": "I", "atoms_between_sites": ["Mo", "Si"], "Mo_atom_farthest_off_a_site": {"height_A": 0.12, "neighbours_A": {"N": [2.02, 2.18, 2.26], "Si": [2.48, 2.56]}, "next_atom_beyond_those_A": 2.85, "Voronoi_volume_A3": 13.0, "from_the_nearest_Mo_site_A": 2.86, "Bader_charge_e": 0.94}, "host_atoms_well_off_their_sites": 1, "over_the_lowest_form_eV": {"r²SCAN": 0.51}}], "main_hops": [{"hop": 1, "between_forms": ["I", "I"], "atoms_that_move_A": [["Si", 1.33]], "Si_at_the_top": {"height_A": 0.01, "neighbours_A": {"N": [1.66]}, "next_atom_beyond_those_A": 2.3, "Voronoi_volume_A3": 14.0, "Bader_charge_e": 1.21}, "top_over_its_two_ends_eV": {"r²SCAN": [0.31, 0.31]}, "top_over_the_lowest_form_eV": {"r²SCAN": 0.82}}, {"hop": 2, "between_forms": ["G", "I"], "atoms_that_move_A": [["Mo", 2.63]], "Mo_at_the_top": {"height_A": -0.21, "neighbours_A": {"N": [2.07], "Si": [2.38], "Mo": [2.41]}, "next_atom_beyond_those_A": 2.68, "Voronoi_volume_A3": 14.5, "Bader_charge_e": 0.64}, "top_over_its_two_ends_eV": {"r²SCAN": [2.74, 2.56]}, "top_over_the_lowest_form_eV": {"r²SCAN": 3.08}}], "lowest_route_along_[-111]": {"hops_in_a_repeat": 5, "repeat_A": {"[-111]": 4.54, "the normal to [-111]": 7.84}, "highest_hop": 2, "migration_barrier_eV": {"r²SCAN": 3.08, "PBEsol": 3.24, "RPBE": 2.86}}, "lowest_route_along_the_normal_to_[-111]": {"hops_in_a_repeat": 5, "repeat_A": {"[-111]": 4.54, "the normal to [-111]": 7.84}, "highest_hop": 2, "migration_barrier_eV": {"r²SCAN": 3.08, "PBEsol": 3.24, "RPBE": 2.86}}}], "result": {"in the perfect crystal": {"migration_barrier_eV": {"r²SCAN": 1.39, "PBEsol": 1.23, "RPBE": 1.26}}, "along [-111]": {"migration_barrier_eV": {"r²SCAN": 3.08, "PBEsol": 3.24, "RPBE": 2.86}}, "along the normal to [-111]": {"migration_barrier_eV": {"r²SCAN": 3.08, "PBEsol": 3.24, "RPBE": 2.86}}, "segregation_energy_eV_negative_if_bound": {"r²SCAN": -7.95, "PBEsol": -8.29, "RPBE": -7.35}, "easiest_top_over_the_lowest_state_in_the_perfect_crystal_eV": {"r²SCAN": -4.87, "PBEsol": -5.05, "RPBE": -4.49}, "easiest_direction_less_the_perfect_crystal_eV": {"r²SCAN": 1.69, "PBEsol": 2.0, "RPBE": 1.6}, "agreement": "The methods agree on the sign. In r²SCAN, PBEsol and RPBE the migration barrier is higher along the interface. They span 0.40 eV, or 20% of the largest.", "with_the_segregation_energy_counted": {"about": "That difference plus the segregation energy is the change in the activation energy of the flux that this defect carries, while it's dilute and in equilibrium with the perfect crystal. A strongly bound one soon fills its sites, and then gains less. Another defect may carry more.", "easiest_direction_less_the_perfect_crystal_eV": {"r²SCAN": -6.26, "PBEsol": -6.29, "RPBE": -5.74}, "agreement": "The methods agree on the sign. In r²SCAN, PBEsol and RPBE that flux has a lower activation energy along the interface. They span 0.55 eV, or 9% of the largest."}, "log10_rates": {"about": "The common logarithm of (kT/h) exp(−E/kT), per second, with that migration barrier as E. The prefactor is assumed, and entropies and correlation are left out, so it may be off by a few powers of ten. It's for a defect that is already there.", "at_100_C": {"easiest direction": {"r²SCAN": -28.7, "PBEsol": -30.9, "RPBE": -25.7, "spread": 5.2}, "perfect crystal": {"r²SCAN": -5.9, "PBEsol": -3.7, "RPBE": -4.1, "spread": 2.2}}, "at_400_C": {"easiest direction": {"r²SCAN": -9.9, "PBEsol": -11.1, "RPBE": -8.3, "spread": 2.8}, "perfect crystal": {"r²SCAN": 2.7, "PBEsol": 3.9, "RPBE": 3.7, "spread": 1.2}}}}, "structures": {"of": "the Mo interstitial, at the interface, relaxed in r²SCAN", "cell_A": [[9.0347, 0.0, 0.0], [4.4959, 7.8367, 0.0], [1.022, 0.5919, 23.6454]], "interface_at_z_A": 11.82, "symbols": "Si Si Si Si Si Si Si Si Ti Ti Ti Ti Ti Ti Ti Ti Ti N N N N N N N N N Mo Mo Mo Mo Si Si Si Si Si Si Si Si Si Si Si Si Si Si Si Si Si Si Si Si Si Si Si Si Si Si Si Si Si Si Si Si Si Si Si Si Si Si Si Si N N N N N N N N N Ti Ti Ti Ti Ti Ti Ti Ti Ti N N N N N N N N N Ti Ti Ti Ti Ti Ti Ti Ti Ti N N N N N N N N N Si Si Si Si Mo Mo Mo Mo Mo Mo Mo Mo Mo Mo Mo Mo Mo Mo Mo Mo Mo Mo Mo Mo Mo Mo Mo", "lowest_form_A": [[6.8, 3.04, 22.03], [4.54, 4.38, 22.4], [11.23, 3.02, 22.0], [9.05, 4.55, 21.96], [8.98, 6.95, 22.47], [6.93, 8.21, 21.96], [13.53, 7.01, 22.03], [11.17, 8.22, 22.04], [7.48, 6.09, 19.26], [4.51, 0.9, 19.25], [5.97, 3.5, 19.18], [10.53, 6.09, 19.25], [7.52, 0.87, 19.2], [9.01, 3.48, 19.15], [4.49, 6.07, 19.18], [1.48, 0.88, 19.15], [2.99, 3.49, 19.2], [9.01, 5.1, 20.23], [10.59, 7.89, 20.31], [7.52, 2.63, 20.37], [12.02, 5.24, 20.22], [13.54, 7.84, 20.37], [10.52, 2.62, 20.31], [6.03, 5.24, 20.21], [7.39, 7.9, 20.23], [4.51, 2.61, 20.22], [4.51, 1.83, 22.25], [9.05, 1.76, 21.85], [6.72, 5.64, 22.26], [11.35, 5.63, 22.25], [6.9, 0.52, 0.71], [4.61, 1.8, 0.77], [2.35, 0.53, 0.77], [9.09, 1.79, 0.66], [9.14, 4.4, 0.77], [6.83, 5.71, 0.86], [4.62, 4.43, 0.82], [11.37, 5.73, 0.77], [12.51, 6.39, 3.01], [10.23, 7.68, 3.04], [8.0, 6.38, 3.04], [5.69, 7.68, 3.02], [10.25, 2.46, 3.03], [7.97, 3.74, 3.02], [5.75, 2.46, 3.01], [3.44, 3.74, 3.04], [4.59, 4.41, 5.3], [11.35, 5.71, 5.29], [9.11, 4.41, 5.29], [6.82, 5.71, 5.29], [2.35, 0.5, 5.29], [9.1, 1.79, 5.3], [6.88, 0.5, 5.28], [4.58, 1.79, 5.29], [5.72, 2.45, 7.57], [3.43, 3.74, 7.57], [10.24, 2.45, 7.58], [7.96, 3.75, 7.58], [7.96, 6.36, 7.51], [5.69, 7.66, 7.58], [12.49, 6.37, 7.57], [10.22, 7.68, 7.51], [6.78, 0.44, 9.8], [4.56, 1.75, 9.8], [2.43, 0.4, 9.83], [9.08, 1.78, 9.9], [9.07, 4.53, 9.83], [6.84, 5.71, 9.75], [4.57, 4.4, 9.77], [11.3, 5.7, 9.8], [4.54, 2.83, 12.97], [5.88, 5.16, 13.0], [7.63, 7.79, 13.06], [7.34, 2.75, 13.11], [9.04, 5.37, 13.06], [10.43, 7.8, 13.06], [10.76, 2.75, 13.1], [12.23, 5.16, 12.97], [13.56, 7.63, 13.11], [3.05, 1.68, 14.28], [4.52, 4.37, 14.48], [6.11, 7.01, 14.28], [6.01, 1.68, 14.29], [7.6, 4.44, 14.28], [9.04, 6.98, 14.48], [9.06, 1.77, 14.19], [10.49, 4.43, 14.28], [11.96, 7.0, 14.29], [4.53, 0.91, 15.54], [6.02, 3.5, 15.53], [7.5, 6.1, 15.53], [7.54, 0.89, 15.47], [9.04, 3.5, 15.47], [10.56, 6.1, 15.54], [1.51, 0.89, 15.47], [3.01, 3.5, 15.52], [4.51, 6.11, 15.53], [7.53, 7.84, 16.74], [4.51, 2.62, 16.75], [6.04, 5.25, 16.75], [10.52, 7.84, 16.75], [7.51, 2.62, 16.68], [9.03, 5.26, 16.74], [13.53, 7.84, 16.68], [10.56, 2.64, 16.68], [12.03, 5.24, 16.75], [9.02, 6.98, 18.0], [6.04, 1.75, 17.95], [7.53, 4.35, 17.93], [12.04, 6.99, 17.95], [9.02, 1.74, 17.93], [10.52, 4.35, 17.94], [6.0, 6.99, 17.93], [2.99, 1.75, 17.94], [4.5, 4.36, 17.96], [4.55, 6.08, 12.13], [9.05, 6.99, 12.06], [3.06, 3.52, 12.13], [6.02, 3.54, 12.13], [9.14, 7.04, 0.82], [4.58, 7.04, 0.74], [6.87, 3.1, 0.74], [2.33, 3.1, 0.82], [10.24, 5.07, 3.04], [5.72, 5.07, 3.04], [7.99, 1.15, 3.02], [3.48, 1.14, 3.04], [2.33, 3.1, 5.29], [6.85, 3.1, 5.29], [4.58, 7.02, 5.29], [9.1, 7.02, 5.28], [3.45, 1.15, 7.53], [7.99, 1.15, 7.59], [5.69, 5.05, 7.54], [10.22, 5.04, 7.53], [9.09, 7.02, 9.63], [4.57, 6.96, 9.83], [6.8, 3.13, 9.83], [2.35, 3.11, 9.82], [9.05, 3.36, 11.96], [1.41, 0.96, 11.96], [-1.36, 0.96, 12.01]], "top_of_the_easiest_route_A": [[6.8, 3.04, 22.03], [4.54, 4.38, 22.4], [11.23, 3.02, 22.0], [9.05, 4.55, 21.96], [8.98, 6.95, 22.47], [6.93, 8.21, 21.96], [13.53, 7.01, 22.03], [11.17, 8.22, 22.04], [7.48, 6.09, 19.26], [4.51, 0.9, 19.25], [5.97, 3.5, 19.18], [10.53, 6.09, 19.25], [7.52, 0.87, 19.2], [9.01, 3.48, 19.15], [4.49, 6.07, 19.18], [1.48, 0.88, 19.15], [2.99, 3.49, 19.2], [9.01, 5.1, 20.23], [10.59, 7.89, 20.31], [7.52, 2.63, 20.37], [12.02, 5.24, 20.22], [13.54, 7.84, 20.37], [10.52, 2.62, 20.31], [6.03, 5.24, 20.21], [7.39, 7.9, 20.23], [4.51, 2.61, 20.22], [4.51, 1.83, 22.25], [9.05, 1.76, 21.85], [6.72, 5.64, 22.26], [11.35, 5.63, 22.25], [6.93, 0.5, 0.69], [4.64, 1.78, 0.76], [2.37, 0.51, 0.75], [9.12, 1.76, 0.64], [9.17, 4.38, 0.75], [6.86, 5.68, 0.85], [4.65, 4.41, 0.81], [11.39, 5.71, 0.76], [12.56, 6.35, 2.99], [10.28, 7.64, 3.02], [8.05, 6.35, 3.02], [5.74, 7.64, 2.99], [10.3, 2.42, 3.0], [8.02, 3.7, 2.99], [5.8, 2.42, 2.99], [3.49, 3.71, 3.0], [4.67, 4.35, 5.25], [11.42, 5.65, 5.27], [9.19, 4.36, 5.26], [6.9, 5.65, 5.26], [2.43, 0.44, 5.25], [9.17, 1.73, 5.24], [6.95, 0.44, 5.23], [4.66, 1.73, 5.26], [5.81, 2.37, 7.51], [3.54, 3.66, 7.54], [10.36, 2.4, 7.44], [8.06, 3.67, 7.55], [8.1, 6.28, 7.49], [5.81, 7.58, 7.51], [12.58, 6.29, 7.53], [10.33, 7.6, 7.52], [7.03, 0.47, 9.9], [4.7, 1.68, 9.76], [2.62, 0.31, 9.8], [9.43, 1.56, 9.48], [9.19, 4.26, 9.91], [6.97, 5.56, 9.61], [4.65, 4.31, 9.75], [11.46, 5.6, 9.76], [4.47, 2.84, 12.99], [5.84, 5.16, 12.91], [7.49, 7.93, 13.23], [7.28, 2.77, 13.12], [9.02, 5.44, 13.1], [10.46, 7.77, 13.22], [10.64, 2.75, 13.1], [12.15, 5.19, 12.95], [13.49, 7.71, 13.12], [2.98, 1.72, 14.34], [4.47, 4.38, 14.48], [5.99, 7.04, 14.37], [5.96, 1.68, 14.3], [7.55, 4.49, 14.26], [8.93, 7.06, 14.46], [9.02, 1.78, 14.29], [10.45, 4.43, 14.33], [11.96, 7.03, 14.36], [4.5, 0.94, 15.57], [6.0, 3.52, 15.51], [7.47, 6.11, 15.55], [7.5, 0.91, 15.48], [8.99, 3.53, 15.47], [10.5, 6.13, 15.55], [1.47, 0.92, 15.53], [2.97, 3.52, 15.52], [4.47, 6.12, 15.55], [7.5, 7.86, 16.75], [4.48, 2.64, 16.76], [6.0, 5.26, 16.75], [10.5, 7.87, 16.75], [7.49, 2.64, 16.68], [9.0, 5.25, 16.73], [13.48, 7.86, 16.7], [10.52, 2.67, 16.69], [12.01, 5.25, 16.76], [9.0, 6.99, 17.99], [6.02, 1.76, 17.95], [7.51, 4.36, 17.94], [12.01, 7.0, 17.96], [9.0, 1.76, 17.94], [10.5, 4.36, 17.95], [5.98, 6.99, 17.94], [2.98, 1.77, 17.95], [4.48, 4.37, 17.98], [4.45, 6.17, 12.16], [9.85, 6.64, 12.04], [2.96, 3.5, 12.15], [5.94, 3.45, 12.11], [9.16, 7.02, 0.8], [4.61, 7.02, 0.74], [6.9, 3.08, 0.73], [2.36, 3.08, 0.81], [10.29, 5.03, 3.02], [5.77, 5.03, 3.02], [8.04, 1.11, 3.0], [3.53, 1.1, 3.02], [2.41, 3.04, 5.26], [6.92, 3.04, 5.27], [4.65, 6.96, 5.27], [9.18, 6.96, 5.27], [3.56, 1.05, 7.51], [8.08, 1.06, 7.51], [5.79, 5.0, 7.5], [10.32, 4.97, 7.53], [9.29, 6.87, 9.72], [4.71, 6.9, 9.81], [6.81, 3.06, 9.74], [2.44, 3.01, 9.77], [10.6, 0.9, 11.91], [2.83, -1.45, 11.92], [-0.52, 2.08, 11.61]]}, "run_times": ["search for forms and paths on the learned potential PET-MAD, 2 runs (142 atoms): 1,960 to 8,627 s each on 16 vCPUs (AMD EPYC).", "r²SCAN relaxations of forms, paths and saddles in the DFT code, 63 runs (82 to 142 atoms): 201 to 9,620 s each on 8 vCPUs (AMD EPYC, Intel Xeon).", "search for forms and paths on the learned potential PET-MAD, 25 runs (82 to 142 atoms): 9 to 2,495 s each on 8 vCPUs (AMD EPYC, Intel Xeon).", "r²SCAN single point, with a search for lower electronic states, in the DFT code, 13 runs (142 to 433 atoms): 40 to 97 s each on one H100.", "PBEsol stresses of the perfect crystal, for its lattice, in the DFT code (3 atoms): 20 s on 16 vCPUs (AMD EPYC).", "PBEsol single point, with a search for lower electronic states, in the DFT code, 4 runs (142 to 433 atoms): 19 to 35 s each on one H100.", "RPBE stresses of the perfect crystal, for its lattice, in the DFT code (3 atoms): 19 s on 16 vCPUs (AMD EPYC).", "RPBE single point, with a search for lower electronic states, in the DFT code, 4 runs (142 to 433 atoms): 25 to 32 s each on one H100.", "r²SCAN single point, with a search for lower electronic states, in the DFT code (141 atoms): 39 s on one H200.", "PBEsol single point, with a search for lower electronic states, in the DFT code (141 atoms): 22 s on one H200.", "RPBE single point, with a search for lower electronic states, in the DFT code (141 atoms): 22 s on one H200.", "r²SCAN single point, with a search for lower electronic states, in the DFT code, 9 runs (81 to 82 atoms): 231 to 1,080 s each on 8 vCPUs (AMD EPYC, AMD EPYC 9755).", "PBEsol single point, with a search for lower electronic states, in the DFT code, 5 runs (81 to 82 atoms): 78 to 863 s each on 8 vCPUs (AMD EPYC, Intel Xeon).", "RPBE single point, with a search for lower electronic states, in the DFT code, 5 runs (81 to 82 atoms): 89 to 262 s each on 8 vCPUs (AMD EPYC, AMD EPYC 9755, Intel Xeon).", "r²SCAN relaxation (82 atoms): 52 s on 8 vCPUs (AMD EPYC).", "rev-vdW-DF2 stresses of the perfect crystal, for its lattice, in the DFT code (3 atoms): 36 s on 16 vCPUs (Intel Xeon).", "rev-vdW-DF2 single point, with a search for lower electronic states, in the DFT code, 2 runs (81 to 82 atoms): 104 to 112 s each on 8 vCPUs (AMD EPYC).", "r²SCAN relaxation (433 atoms): 21 s on one H100.", "rev-vdW-DF2 single point, with a search for lower electronic states, in the DFT code, 2 runs (432 to 433 atoms): 34 to 39 s each on one H100."]}